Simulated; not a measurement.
{"formula": "CmH2I", "space_group": "R-3m", "property": "orbital make-up of the electronic states", "method": {"name": "r²SCAN+rVV10, with Löwdin's projections of the states", "program": "our DFT code", "known_error": "In our tests on 61 crystals, our DFT code and VASP agreed within 0.05 eV on a centre and 1 point on a share nine times in ten, but another choice of orbitals often changes a share by 10 to 60% of itself, and typically moves a centre by 0.1 eV, or by 0.3 for an early metal's d and 0.7 for a metal's p."}, "notes": ["Our DFT code projects the states on free atoms' orbitals, made orthogonal by Löwdin's method, and our own script averages over energy, so counts and shares are approximate.", "A shell's centre is the mean energy of the middle 80% of its filled states, over all its element's atoms, and its marks are the means around their 10% and 90% points. Its count includes its share of the bonds, so a formally empty shell has one too.", "Energies are from the valence-band top, and states are counted down to −12 eV, or −17 for Cm 6d and I 5p. A shell may have gaps between its marks, so its centre is a mean and needn't be a level. Weight in a distant band can pull a mark far out, and the centre too.", "In reality the 5f states of Cm are much changed by spin–orbit coupling and by correlation, which are left out, so their figures are only a rough guide.", "The shares of the highest filled and the lowest empty state are means over any states that are degenerate with them. Those within 0.3 eV can differ, since a flatter band nearby can outweigh that state.", "The rest of the states lies in shells that aren't named, such as most elements' outer s, or in no orbital, as between the atoms. Most metals' empty p shells aren't projected on, so their neighbours' counts and shares take in part of that weight.", "The d shell of Cm is wide enough to take in part of the neighbours' states, so its weight in the filled states can be too high.", "These states are calculated without spin–orbit coupling, which would split I 5p.", "The remaining notes are on the crystal's structure and ground state.", "Nearly all the compounds of Cm from which the hull is built are copies of like elements' compounds, so a missing competing phase is likelier than usual.", "The gap in r²SCAN+rVV10 is typically 20 to 30% too narrow, by our tests.", "r²SCAN+rVV10 can choose the wrong magnetic order, or give one to a crystal that really has none."], "structure": {"cell": {"a": 3.925, "c": 33.4}, "sites": [["Cm", "6c", 0, 0, 0.1183], ["H", "6c", 0, 0, 0.1864], ["H", "6c", 0, 0, 0.4567], ["I", "6c", 0, 0, 0.2808]], "relaxed_in": "r²SCAN+rVV10", "starting_structure": "a guess, made by putting other elements into another crystal's structure, with its cell estimated from like compounds, by learned potentials and a fit to DFT's volumes"}, "values": {"filled_shells": {"Cm 6d": {"electrons_per_atom": 2.1, "centre_eV": null, "lower_mark_eV": null, "upper_mark_eV": -1.5}, "Cm 5f": {"electrons_per_atom": 7.1, "centre_eV": -2.79, "lower_mark_eV": -3.3, "upper_mark_eV": -2.1}, "H 1s": {"electrons_per_atom": 1.1, "centre_eV": -3.38, "lower_mark_eV": -5.4, "upper_mark_eV": -1.6}, "I 5p": {"electrons_per_atom": 5.1, "centre_eV": -2.43, "lower_mark_eV": -4.0, "upper_mark_eV": -1.3}}, "shares_within_0.3_eV_of_the_valence_band_top_percent": {"H 1s": 46, "Cm 5f": 30, "I 5p": 14, "Cm 6d": 7, "the rest": 2}, "shares_within_0.3_eV_of_the_conduction_band_bottom_percent": {"Cm 5f": 65, "Cm 6d": 27, "I 5p": 3, "H 1s": 1, "the rest": 4}, "shares_of_the_highest_filled_state_percent": {"H 1s": 54, "Cm 5f": 36, "I 5p": 5, "Cm 6d": 1, "the rest": 3}, "shares_of_the_lowest_empty_state_percent": {"Cm 5f": 47, "Cm 6d": 41, "I 5p": 8, "H 1s": 1, "the rest": 3}}, "ground_state": {"method": "r²SCAN+rVV10", "program": "our DFT code", "energy_above_hull_meV_per_atom": 0, "magnetic_order": "antiferromagnetic"}, "notes_on_the_results": {"notes": ["Part of Cm 6d lies far down, among the s bands, which pull its lower mark down to −7.2 eV, and can pull its centre too, which comes out at −3.14 eV, so neither is given as a value."]}, "run_times": {"this_property": ["Our DFT code, r²SCAN+rVV10 single point with density of states (16 atoms, 196 k-points, 1,568-point k-mesh for the density of states, spin-polarised): 87 s on 16 vCPUs (Intel Xeon)."]}}